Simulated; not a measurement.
{"step": "CCHCHCHCHCO* → CHCHCHCHC* + CO*", "face": "Rh(111)", "method": "r²SCAN+rVV10 single points in two plane-wave PAW programs, our DFT code and VASP 6.6.1 (at 600 eV, mostly on its GW or hard potentials, with real-space projectors and from a rough start in RPBE), on a saddle and the minima on its two sides, as rev-vdW-DF2 made them from a learned potential's path. They share the slab of 64 atoms, the k-mesh and the smearing. Both values are without spin, so that they can be compared. rev-vdW-DF2 found no moment at the saddle, though r²SCAN may have a lower, magnetic state. The minima needn't be the lowest states of the reactants and products, and a star marks what is adsorbed. This tests the programs, and says nothing of the functional's own error.", "bonded": {"before": "C to 3 Rh; C to 1 Rh (×5)", "top": "C to 3 Rh; C to 1 Rh (×4); C to 2 Rh", "after": "C to 3 Rh (×2); C to 1 Rh (×3); C to 2 Rh"}, "top_above_the_minimum_before_it_eV": {"our DFT code": 0.234, "VASP": 0.236, "difference": "0.002 eV, 0.9% of their mean size"}, "top_above_the_minimum_after_it_eV": {"our DFT code": 1.558, "VASP": 1.561, "difference": "0.003 eV, 0.2% of their mean size"}, "run_times": ["r²SCAN+rVV10 single point on a slab in our DFT code, with a search for lower electronic states, 3 runs (75 atoms): 179 to 324 s each on 16 vCPUs (AMD EPYC, Intel Xeon)."]}